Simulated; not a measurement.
{"material": "P4₂/nmc HfO₂(001) on Pna2₁ BiInO₃(110)", "family": "junctions of semiconductors and insulators", "design": {"substrate": "BiInO3", "film": "HfO2 P4_2/nmc", "fit": 1}, "method": "One abrupt interface between two stoichiometric slabs in vacuum, at 0 K, with the film strained to the substrate. Indices are on the axes of each space group's standard setting. Each crystal was relaxed beforehand in r²SCAN+rVV10 in VASP. The learned potential PET-MAD ranked its faces and endings, and with D3 chose the arrangement, and but for magnetic metals and some other magnets set the film's thinning and inner displacements and each slab's far face, which DFT holds as they are. r²SCAN+rVV10 in our DFT code (PAW, 480 eV, dipole correction) relaxed up to 6 Å on each side of the interface, and the same atoms of each slab alone, for up to three pairs of endings. The values are those of the pair with the highest work of separation less the cost of its two cuts, which is the potential's less what the bare slabs gain in DFT. Band edges are those of the unstrained bulk crystals in HSE06, plus any spin–orbit shift, lined up by the atoms' potentials in each slab's middle, and followed to the interface along any field there. The spin–orbit shifts of BiInO₃ are HSE06's own, on that build. They're how far the whole zone's edges move, against the mean potential, when the coupling is turned on. The spin–orbit shifts of HfO₂ are from r²SCAN in VASP.", "check_against_measurements": {"summary": "The valence offsets were compared with published measurements on 103 pairs, whatever face was measured, and the conduction offsets on 40, many of them derived from measured gaps. They were 0.91 and 0.93 eV off (root mean square). Half of the valence offsets were within 0.38 eV, but 19 missed by over 1 eV, and the worst by 3.9 eV. Sorted afterwards, those with a face that is said to be made neutral by a partly filled plane, or with a warning of a field, did no better than predicting no change, and those with a gap of over 6 eV were about 1.2 eV off. The work and the dipole are unchecked. About a fifth of the library was added after this comparison: most of its magnets, ordered alloys and semimetals, every crystal of over 24 atoms, and those with Pr, Nd or a noble gas.", "properties": {"valence offset": {"bar": "missed, with a mean error in a change of 0.92 eV, against a bar of 0.35 and 1.76 for predicting no change", "least_change_taken_as_resolved": "0.95 eV"}, "conduction offset": {"bar": "missed, with a mean error in a change of 0.70 eV, against a bar of 0.35 and 1.42 for predicting no change", "least_change_taken_as_resolved": "0.95 eV"}}}, "warnings": ["Nothing tests how far the two crystals would react in time, or whether this interface could be grown. Other faces, endings or oxygen contents can give very different values."], "caution": "Some of these results are doubtful; see the notes after them.", "substrate": {"formula": "BiInO3", "space_group": "Pna2_1", "lattice_lengths_A": [5.972, 5.618, 8.322], "face": "(110)", "cells_in_the_ending": 1, "outer_planes_before_relaxing": "BiO₂, Bi at 0.5 Å, O₂ at 1.6 Å, O₂ at 1.9 Å (the cut goes through a plane of Bi₂O₄, and leaves it partly filled, with BiO₂)", "on_the_relaxed_bare_face": "each element's outermost atom lies at a depth of 0.0 Å for Bi, 0.5 Å for O and 2.2 Å for In", "hse06_gap_eV": 3.68, "r2scan_rvv10_gap_without_spin_orbit_coupling_eV": 3.42, "spin_orbit_coupling_included": true, "bare_ionisation_energy_eV": 6.15, "bare_electron_affinity_eV": 2.47}, "film": {"formula": "HfO2", "space_group": "P4_2/nmc", "lattice_lengths_A": [3.564, 3.564, 5.152], "face": "(001)", "cells_in_the_ending": 1, "outer_planes_before_relaxing": "O, Hf at 1.0 Å, O at 2.1 Å, O at 2.6 Å", "on_the_relaxed_bare_face": "each element's outermost atom lies at a depth of 0.0 Å for O and 0.8 Å for Hf", "note": "The lattice lengths are the unstrained crystal's, and the bare levels the strained film's.", "hse06_gap_eV": 6.3, "r2scan_rvv10_gap_without_spin_orbit_coupling_eV": 5.16, "spin_orbit_coupling_included": true, "bare_ionisation_energy_eV": 8.73, "bare_electron_affinity_eV": 2.42}, "fit": "5 cells of HfO₂(001) on 1 of BiInO₃(110), with [2-10] along [1-10], in 68.2 Å² and 205 atoms; the film is strained by +4.4% and +2.9% in the plane and −1.3% along its normal", "values": {"valence_offset_eV": -0.82, "conduction_offset_eV": 1.81, "work_of_separation_J_per_m2": 0.99, "shortest_distance_across_A": 2.06, "interface_dipole_eV": 1.77, "alignment": "straddling (type I), with the lower conduction edge in BiInO₃ and the higher valence edge in BiInO₃"}, "standard_errors": {}, "definitions": {"valence_offset_eV": "The film's valence edge less the substrate's.", "conduction_offset_eV": "The film's conduction edge less the substrate's.", "work_of_separation_J_per_m2": "The energy to part the interface into two relaxed slabs, with the film still strained.", "shortest_distance_across_A": "The shortest distance between an atom of the substrate and one of the film.", "interface_dipole_eV": "How far joining raises the film's levels against the substrate's, from where a common vacuum level puts them."}, "search": ["the learned potential PET-MAD, with D3's dispersion, relaxed 48 placings of 3 pairs of endings, and has a work of separation of 0.97 J/m² for this one", "BiInO₃ ends, before relaxing and in one cell of its face, in BiO₂, Bi at 0.5 Å, O₂ at 1.6 Å, O₂ at 1.9 Å (the cut goes through a plane of Bi₂O₄, and leaves it partly filled, with BiO₂)", "HfO₂ ends, before relaxing and in one cell of its face, in O, Hf at 1.0 Å, O at 2.1 Å, O at 2.6 Å"], "other_endings": ["in the same DFT with BiInO₃ ending in Bi₂O₂, O₂ at 1.4 Å, O₂ at 1.7 Å, In₄O at 2.1 Å (the cut goes through a plane of Bi₄O₄, and leaves it partly filled, with Bi₂O₂), which ranks 0.08 J/m² behind: valence offset −1.72 eV, conduction offset +0.91 eV, dipole +0.77 eV and work of separation 1.00 J/m², with a bare ionisation energy of 6.25 eV for BiInO₃ and Hf–O nearest across (its joined cell's furthest atom, of O, moved 1.58 Å; less sure, for a rearranged joined cell, a rearranged bare slab and a slab that may have changed form)", "in the same DFT with BiInO₃ ending in Bi₂O₂, O₂ at 1.4 Å, O₂ at 1.7 Å, In₄O at 2.1 Å (the cut goes through a plane of Bi₄O₄, and leaves it partly filled, with Bi₂O₂), which ranks 0.09 J/m² behind: valence offset −2.03 eV, conduction offset +0.60 eV, dipole +0.77 eV and work of separation 0.87 J/m², with a bare ionisation energy of 5.93 eV for BiInO₃ and Hf–O nearest across (its joined cell's furthest atom, of O, moved 1.42 Å; less sure, for a rearranged joined cell, a rearranged bare slab and a slab that may have changed form)"], "bonding": "shortest distance across 2.06 Å (Hf–O, the film's atom first); contacts within 1.17 times their covalent radii and 0.7 Å of both atoms' shortest: Hf–O 4.4 per nm² at 2.06–2.26 Å, O–Bi 2.9 per nm² at 2.15–2.39 Å", "structure": {"cell_A": [[8.199, 0.0, 0.0], [0.0, 8.322, 0.0], [0.0, 0.0, 53.76]], "symbols": "Bi O O Bi O O O O In In In In O O O O Bi Bi O O O O Bi Bi O O O O In In In In O O O O Bi Bi O O O O Bi Bi O O O O In In In In O O O O Bi Bi O O O O Bi Bi O O O O In In In In O O O O Bi Bi O O O O Bi Bi O O O O In In In In O O O O Bi O O Bi O Hf O O Hf O O Hf O O Hf O O Hf O O Hf O O Hf O O Hf O O Hf O O Hf O O Hf O O Hf O O Hf O O Hf O O Hf O O Hf O O Hf O O Hf O O Hf O O Hf O O Hf O O Hf O O Hf O O Hf O O Hf O O Hf O O Hf O O Hf O O Hf O O Hf O O Hf O O Hf O O Hf O O Hf O O Hf O", "substrate_atoms": 100, "positions_from_the_learned_potential_A": [[1.8, 0.42, 7.01], [2.71, 2.17, 7.48], [8.11, 0.91, 7.51], [5.14, 3.82, 7.96], [5.2, 5.98, 8.72], [7.08, 3.94, 8.79], [5.28, 1.86, 8.97], [2.56, 8.06, 8.98], [3.18, 6.12, 9.53], [7.41, 1.82, 9.23], [7.22, 5.97, 9.49], [3.12, 1.9, 9.5], [3.71, 3.99, 9.66], [1.12, 5.63, 9.94], [7.46, 8.0, 10.16], [1.08, 1.94, 10.27], [1.2, 8.31, 11.26], [5.44, 0.09, 11.26], [6.73, 5.35, 11.49], [6.5, 1.95, 11.5], [3.81, 6.12, 11.56], [3.48, 1.27, 11.53], [4.82, 4.16, 11.76], [0.74, 4.21, 11.68], [0.89, 6.14, 12.85], [2.68, 3.88, 12.87], [0.85, 1.2, 13.13], [6.38, 8.03, 13.26], [7.02, 6.02, 13.54], [2.92, 1.86, 13.54], [2.93, 6.02, 13.54], [7.02, 1.86, 13.54], [7.67, 3.87, 13.82], [4.99, 5.37, 13.95], [3.16, 8.03, 14.2], [4.95, 1.94, 14.26], [5.1, 8.31, 15.34], [1.01, 8.31, 15.35], [2.39, 5.37, 15.54], [2.08, 1.94, 15.57], [7.62, 6.1, 15.6], [7.3, 1.2, 15.63], [0.49, 4.15, 15.82], [4.6, 4.15, 15.83], [4.75, 6.1, 16.91], [6.54, 3.87, 16.97], [4.7, 1.2, 17.22], [2.03, 8.03, 17.35], [2.67, 6.02, 17.63], [6.77, 1.86, 17.63], [6.78, 6.02, 17.63], [2.67, 1.86, 17.63], [3.32, 3.87, 17.91], [0.64, 5.37, 18.04], [7.01, 8.03, 18.29], [0.6, 1.94, 18.35], [0.75, 8.31, 19.43], [4.86, 8.31, 19.44], [6.24, 5.37, 19.63], [5.93, 1.94, 19.66], [3.27, 6.1, 19.69], [2.95, 1.2, 19.72], [4.34, 4.15, 19.91], [0.25, 4.15, 19.92], [0.4, 6.1, 21.0], [2.19, 3.87, 21.06], [0.35, 1.2, 21.31], [5.88, 8.03, 21.44], [6.52, 6.02, 21.72], [2.42, 1.86, 21.72], [2.43, 6.02, 21.72], [6.52, 1.86, 21.72], [7.17, 3.87, 22.0], [4.49, 5.37, 22.13], [2.64, 8.05, 22.39], [4.44, 1.94, 22.42], [4.6, 0.08, 23.57], [0.57, 8.32, 23.54], [1.93, 5.4, 23.69], [1.54, 1.97, 23.69], [7.05, 6.07, 23.79], [6.78, 1.18, 23.75], [8.16, 4.2, 23.97], [4.17, 4.14, 24.06], [4.31, 5.97, 25.35], [6.15, 3.86, 25.26], [4.26, 1.58, 25.3], [1.83, 8.13, 25.51], [2.21, 6.03, 25.73], [6.34, 1.77, 25.75], [6.36, 5.98, 26.02], [2.16, 1.91, 25.73], [2.64, 3.91, 26.02], [0.24, 6.04, 26.32], [6.51, 8.05, 26.4], [0.13, 1.8, 26.4], [0.16, 8.13, 27.44], [6.08, 5.28, 28.14], [3.16, 4.76, 29.14], [4.4, 3.9, 27.7], [2.03, 2.63, 46.75], [2.88, 0.92, 45.93], [4.39, 2.01, 45.12], [1.73, 3.32, 44.04], [3.2, 4.4, 43.19], [4.25, 2.81, 42.32], [2.07, 3.82, 41.44], [3.16, 2.29, 40.51], [4.8, 3.12, 39.51], [2.34, 3.96, 38.97], [3.98, 4.79, 37.96], [4.81, 3.13, 36.97], [2.35, 3.96, 36.42], [3.16, 2.29, 35.43], [4.62, 3.53, 34.44], [2.07, 4.37, 33.82], [3.58, 5.36, 32.88], [4.47, 3.85, 31.77], [2.03, 4.78, 31.35], [2.84, 3.05, 30.39], [4.37, 2.28, 29.11], [3.67, 7.63, 46.75], [4.52, 5.91, 45.93], [6.03, 7.01, 45.12], [3.37, 8.31, 44.04], [4.84, 1.07, 43.19], [5.89, 7.81, 42.32], [3.71, 0.49, 41.44], [4.8, 7.29, 40.51], [6.44, 8.12, 39.51], [3.98, 0.63, 38.97], [5.62, 1.46, 37.96], [6.45, 8.12, 36.97], [3.98, 0.63, 36.42], [4.8, 7.29, 35.43], [6.28, 0.14, 34.45], [3.81, 1.15, 33.78], [5.19, 2.26, 32.78], [6.39, 0.93, 31.7], [3.74, 1.33, 31.31], [4.96, 0.37, 29.91], [6.82, 0.8, 29.02], [6.95, 0.97, 46.75], [7.8, 7.58, 45.93], [1.11, 0.35, 45.12], [6.64, 1.65, 44.04], [8.12, 2.73, 43.19], [0.97, 1.15, 42.32], [6.99, 2.16, 41.44], [8.08, 0.63, 40.51], [1.52, 1.46, 39.51], [7.26, 2.29, 38.97], [0.7, 3.13, 37.96], [1.53, 1.46, 36.97], [7.26, 2.29, 36.42], [8.08, 0.63, 35.43], [1.45, 1.62, 34.49], [6.98, 2.95, 33.59], [0.32, 4.07, 32.69], [1.32, 2.3, 31.92], [7.42, 3.53, 30.75], [8.14, 1.62, 30.33], [1.42, 2.27, 29.22], [0.39, 5.96, 46.75], [1.24, 4.25, 45.93], [2.75, 5.34, 45.12], [0.09, 6.65, 44.04], [1.56, 7.73, 43.19], [2.61, 6.14, 42.32], [0.43, 7.15, 41.44], [1.52, 5.62, 40.51], [3.16, 6.45, 39.51], [0.7, 7.29, 38.97], [2.34, 8.12, 37.96], [3.17, 6.45, 36.97], [0.71, 7.29, 36.42], [1.52, 5.62, 35.43], [3.02, 6.69, 34.5], [0.4, 7.89, 33.57], [2.06, 0.49, 32.7], [3.07, 7.06, 31.93], [1.01, 8.24, 30.9], [2.17, 6.53, 30.13], [3.49, 7.64, 29.12], [5.31, 4.3, 46.75], [6.16, 2.58, 45.93], [7.67, 3.68, 45.12], [5.0, 4.98, 44.04], [6.48, 6.06, 43.19], [7.53, 4.48, 42.32], [5.35, 5.48, 41.44], [6.44, 3.96, 40.51], [8.08, 4.79, 39.51], [5.62, 5.62, 38.97], [7.26, 6.45, 37.96], [8.09, 4.79, 36.97], [5.62, 5.62, 36.42], [6.44, 3.96, 35.43], [7.95, 5.08, 34.49], [5.36, 6.26, 33.59], [6.8, 7.38, 32.65], [7.77, 5.77, 31.92], [5.86, 6.93, 30.71], [7.0, 5.39, 29.96], [0.41, 6.15, 29.22]], "relaxed_positions_A": [[1.8, 0.42, 7.01], [2.71, 2.17, 7.48], [8.11, 0.91, 7.51], [5.14, 3.82, 7.96], [5.2, 5.98, 8.72], [7.08, 3.94, 8.79], [5.28, 1.86, 8.97], [2.56, 8.06, 8.98], [3.18, 6.12, 9.53], [7.41, 1.82, 9.23], [7.22, 5.97, 9.49], [3.12, 1.9, 9.5], [3.71, 3.99, 9.66], [1.12, 5.63, 9.94], [7.46, 8.0, 10.16], [1.08, 1.94, 10.27], [1.2, 8.31, 11.26], [5.44, 0.09, 11.26], [6.73, 5.35, 11.49], [6.5, 1.95, 11.5], [3.81, 6.12, 11.56], [3.48, 1.27, 11.53], [4.82, 4.16, 11.76], [0.74, 4.21, 11.68], [0.89, 6.14, 12.85], [2.68, 3.88, 12.87], [0.85, 1.2, 13.13], [6.38, 8.03, 13.26], [7.02, 6.02, 13.54], [2.92, 1.86, 13.54], [2.93, 6.02, 13.54], [7.02, 1.86, 13.54], [7.67, 3.87, 13.82], [4.99, 5.37, 13.95], [3.16, 8.03, 14.2], [4.95, 1.94, 14.26], [5.1, 8.31, 15.34], [1.01, 8.31, 15.35], [2.39, 5.37, 15.54], [2.08, 1.94, 15.57], [7.62, 6.1, 15.6], [7.3, 1.2, 15.63], [0.49, 4.15, 15.82], [4.6, 4.15, 15.83], [4.75, 6.1, 16.91], [6.54, 3.87, 16.97], [4.7, 1.2, 17.22], [2.03, 8.03, 17.35], [2.67, 6.02, 17.63], [6.77, 1.86, 17.63], [6.78, 6.02, 17.63], [2.67, 1.86, 17.63], [3.32, 3.87, 17.91], [0.64, 5.37, 18.04], [7.01, 8.03, 18.29], [0.6, 1.94, 18.35], [0.75, 8.31, 19.43], [4.86, 8.31, 19.44], [6.24, 5.37, 19.63], [5.93, 1.94, 19.66], [3.27, 6.1, 19.69], [2.95, 1.2, 19.72], [4.34, 4.15, 19.91], [0.25, 4.15, 19.92], [0.4, 6.1, 21.0], [2.19, 3.87, 21.06], [0.35, 1.2, 21.31], [5.88, 8.03, 21.44], [6.52, 6.02, 21.72], [2.42, 1.86, 21.72], [2.43, 6.02, 21.72], [6.52, 1.86, 21.72], [7.17, 3.87, 22.0], [4.49, 5.37, 22.13], [2.64, 8.05, 22.38], [4.44, 1.93, 22.42], [4.59, 0.08, 23.58], [0.58, 8.32, 23.55], [1.93, 5.39, 23.69], [1.54, 1.97, 23.69], [7.05, 6.06, 23.79], [6.77, 1.17, 23.75], [8.16, 4.2, 23.97], [4.17, 4.14, 24.06], [4.31, 5.97, 25.34], [6.16, 3.86, 25.25], [4.26, 1.58, 25.31], [1.86, 8.12, 25.49], [2.21, 6.02, 25.73], [6.35, 1.76, 25.75], [6.36, 5.98, 26.01], [2.16, 1.91, 25.74], [2.64, 3.91, 26.02], [0.24, 6.03, 26.31], [6.5, 8.04, 26.41], [0.14, 1.78, 26.39], [0.15, 8.12, 27.44], [6.08, 5.27, 28.13], [3.18, 4.77, 29.13], [4.42, 3.9, 27.7], [2.02, 2.66, 46.72], [2.87, 0.95, 45.9], [4.39, 2.04, 45.09], [1.72, 3.34, 44.01], [3.2, 4.42, 43.16], [4.24, 2.84, 42.29], [2.06, 3.85, 41.41], [3.15, 2.32, 40.49], [4.8, 3.15, 39.48], [2.34, 3.98, 38.94], [3.98, 4.81, 37.94], [4.8, 3.15, 36.94], [2.34, 3.98, 36.39], [3.15, 2.32, 35.4], [4.61, 3.55, 34.41], [2.08, 4.38, 33.81], [3.6, 5.36, 32.87], [4.48, 3.84, 31.76], [2.04, 4.78, 31.34], [2.85, 3.05, 30.4], [4.42, 2.3, 29.13], [3.66, 7.65, 46.72], [4.51, 5.94, 45.9], [6.03, 7.03, 45.09], [3.36, 8.34, 44.01], [4.84, 1.09, 43.16], [5.88, 7.83, 42.29], [3.7, 0.52, 41.41], [4.79, 7.31, 40.49], [6.44, 8.14, 39.48], [3.98, 0.65, 38.94], [5.61, 1.49, 37.94], [6.44, 8.14, 36.94], [3.98, 0.66, 36.39], [4.79, 7.31, 35.4], [6.27, 0.17, 34.41], [3.81, 1.15, 33.78], [5.19, 2.25, 32.77], [6.4, 0.94, 31.68], [3.75, 1.32, 31.31], [4.97, 0.38, 29.9], [6.85, 0.8, 29.01], [6.94, 0.99, 46.72], [7.79, 7.6, 45.9], [1.11, 0.37, 45.09], [6.64, 1.68, 44.01], [8.11, 2.76, 43.16], [0.96, 1.18, 42.29], [6.98, 2.18, 41.41], [8.07, 0.66, 40.49], [1.52, 1.48, 39.48], [7.26, 2.32, 38.94], [0.7, 3.15, 37.94], [1.52, 1.49, 36.94], [7.26, 2.32, 36.39], [8.07, 0.66, 35.4], [1.45, 1.63, 34.46], [6.98, 2.96, 33.57], [0.33, 4.07, 32.68], [1.34, 2.31, 31.9], [7.44, 3.53, 30.74], [8.16, 1.63, 30.32], [1.45, 2.26, 29.21], [0.39, 5.99, 46.72], [1.23, 4.27, 45.9], [2.75, 5.37, 45.09], [0.08, 6.67, 44.01], [1.56, 7.75, 43.16], [2.6, 6.17, 42.29], [0.42, 7.17, 41.41], [1.51, 5.65, 40.49], [3.16, 6.48, 39.48], [0.7, 7.31, 38.94], [2.34, 8.14, 37.94], [3.16, 6.48, 36.94], [0.7, 7.31, 36.39], [1.51, 5.65, 35.4], [3.01, 6.71, 34.47], [0.4, 7.89, 33.57], [2.08, 0.49, 32.7], [3.08, 7.06, 31.91], [1.01, 8.24, 30.9], [2.18, 6.54, 30.13], [3.49, 7.65, 29.12], [5.3, 4.32, 46.72], [6.15, 2.61, 45.9], [7.67, 3.7, 45.09], [5.0, 5.01, 44.01], [6.48, 6.09, 43.16], [7.52, 4.5, 42.29], [5.34, 5.51, 41.41], [6.43, 3.98, 40.49], [8.08, 4.81, 39.48], [5.62, 5.65, 38.94], [7.25, 6.48, 37.94], [8.08, 4.82, 36.94], [5.62, 5.65, 36.39], [6.43, 3.98, 35.4], [7.94, 5.1, 34.46], [5.37, 6.26, 33.57], [6.81, 7.39, 32.64], [7.79, 5.78, 31.91], [5.87, 6.93, 30.7], [7.0, 5.39, 29.96], [0.41, 6.16, 29.22]], "largest_force_eV_per_A": 0.023}, "notes_on_the_results": {"warnings": ["BiInO₃'s bare levels, and so the dipole, are those of its partly filled plane, and may be far from a real surface's. So may the line-up, where the crystals hardly bond.", "In the slab of HfO₂, the elements' potentials have shifted from the bulk's by amounts that differ by 0.28 eV, and their mean places its edges.", "The joined cell has rearranged, moving an atom of O in BiInO₃ by 1.9 Å and an atom of Hf in HfO₂ by 1.6 Å, and another search could end elsewhere.", "The crystals have begun to react or mix, and the values include that. These atoms have lost at least half of their shortest bonds to their own crystal, and are bonded to the other: 1 O of BiInO₃ (from In to Hf).", "Alone, the slab of HfO₂ has rearranged, moving an atom of Hf by 1.5 Å. Its bare levels are that slab's, and the work is measured against it.", "In the joined cell, through much of the slab of HfO₂, some distances between neighbours have changed by about 0.5 Å beyond any strain, so it may no longer have the structure that is named.", "The comparison with measurements had no search of the whole zone, and took every spin–orbit shift from r²SCAN, so it doesn't test how the edges of BiInO₃ are found here."]}, "run_times": ["structure search with the learned potential PET-MAD and D3 (205 atoms): 944 s on 16 vCPUs (AMD EPYC).", "r²SCAN+rVV10 potentials and edges of a bulk crystal in our DFT code, 2 runs (6 to 20 atoms): 4 to 10 s each on 16 vCPUs (AMD EPYC).", "HSE06 band edges of a bulk crystal in our DFT code (20 atoms): 13 s on 60 vCPUs (AMD EPYC).", "HSE06 band edges of a bulk crystal in our DFT code (6 atoms): 7 s on 16 vCPUs (AMD EPYC).", "r²SCAN+rVV10 relaxation of a slab in our DFT code, 7 runs (100 to 205 atoms): 59 to 1,013 s each on 16 vCPUs (Intel Xeon).", "r²SCAN+rVV10 single point of a slab in our DFT code, 3 runs (205 atoms): 274 to 301 s each on 60 vCPUs (Intel Xeon).", "r²SCAN+rVV10 single point of a slab in our DFT code, 4 runs (100 to 105 atoms): 101 to 453 s each on 16 vCPUs (AMD EPYC, Intel Xeon).", "HSE06 band edges of BiInO₃, at listed points and over the zone, in our DFT code (20 atoms): 39 s on 16 vCPUs (Intel Xeon).", "HSE06 band edges of BiInO₃ over the zone, without and with spin–orbit coupling, each started from r²SCAN, in our DFT code (20 atoms): 426 s on 16 vCPUs (Intel Xeon).", "HSE06 band edges of HfO₂, at listed points and over the zone, in our DFT code (6 atoms): 7 s on 16 vCPUs (AMD EPYC)."]}